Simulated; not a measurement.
{"property": "local vibrational modes of a defect", "host": "Hf₀.₅Zr₀.₅O₂ in hafnia's polar orthorhombic form, with Hf and Zr in alternate (001) planes", "formula": "HfZrO4", "defect": "C on a site of O paired with Ta on a site of Hf", "symbol": "C_O–Ta_Hf", "charge": "+3", "space_group_of_the_host": "Pc", "series": ["Local modes of C on a site of O paired with another defect, in Hf₀.₅Zr₀.₅O₂ in hafnia's polar orthorhombic form, with Hf and Zr in alternate (001) planes", "Local modes of C_O–Ta_Hf in Hf₀.₅Zr₀.₅O₂ in hafnia's polar orthorhombic form, with Hf and Zr in alternate (001) planes, by charge", "Local modes of C_O–Ta_Hf(+3) across hosts"], "method": "Every value is calculated by DFT, and not measured, in the plane-wave PAW program VASP 6.6.1, and is in the meta-GGA r²SCAN unless it's under another method's name. The cell has 96 sites, on the lattice of r²SCAN in our DFT code, with one mean-value k-point, a cutoff of 500 eV and the PAW files C_GW_new, Hf_sv_GW, O_GW_new, Ta_sv_GW and Zr_sv_GW. Its charge has a uniform background, and its forces no correction for that. Each run began with a rough one in PBEsol, from neutral atoms, whose mismatch in charge can set off a BRMIX warning there. The form and spin that it starts from were the lowest at this charge in HSE06, in a search of many sites, shapes and spins in our DFT code, on an earlier build, in which this charge is stable for some Fermi levels. That leaves out states whose carrier spreads into the host's bands. Such a search misses a lower form in about 4% of cases. r²SCAN relaxed that start, and moved the light atom (C#1) by ±0.02 Å along three axes. The other force constants began as the perfect supercell's in r²SCAN, with guessed springs for new bonds. Those that a local mode needs were then calculated, by further moves along it, until at least 95% of it lay along calculated moves. That analysis is by our own code. To compare methods, the screened hybrid HSE06 and the GGAs PBEsol and RPBE were each set to relax the defect in that cell, and to move it there along the highest of those modes, up to three (only the highest of a degenerate set), allowing for a small change in their shape. All keep that one lattice. Each method's own would change its values. There is no dispersion term, spin–orbit coupling, temperature or zero-point expansion of the lattice.", "lab_check": "For modes of heavier atoms, r²SCAN passed a check against 45 measured lines in semiconductors, with none in an oxide. It found no mode for one. Its harmonic values of the rest were 2.0% off on average and 9% at worst, and its changes between defects in one host were 8% off, with the right sign in 269 of the 270 that were over 3%. HSE06 was about 2% off, and PBEsol and RPBE 3 to 4% too low. Over both H and heavier atoms, 45 isotope shifts were 4.6% off. Most of the measured lines were read in abstracts, reviews and tables, and no mode in a gap of the host's bands was among them.", "known_error": "In 95 defects in oxides, nitrides and other crystals with wide gaps, a cell of about twice this size changed local modes by 0.5% on average and 2.6% at most, but for one that relaxed otherwise. A 2×2×2 k-mesh changed those of about 120 defects by 0.2% on average and 3% at most. Harder PAW files at 950 eV changed 115 defects' modes by 0.5% on average and 7% at most. Moving every atom changed three defects' by at most 0.2%. A mode near a band's edge can count as local in one cell and not in another, and one can be missed if it's weakly localised, above all in a gap, or if it lies mostly on a displaced neighbour. Under 1,000 cm⁻¹ HSE06's values, which come from its forces, are now and then rough. ", "definitions": "A local mode here lies outside the perfect crystal's phonon bands (over 1% above their top, or in a gap and 2.5% clear of them), and has at least 30% of its kinetic energy on the light atoms and their neighbours. The defect's other atoms may have modes of their own, which are given apart, and only where they were calculated and lie over 2% above the bands. The point group is that of the atoms within about 3 Å of the defect, to 0.05 Å. Modes that it makes degenerate are given as one, at their mean, since the cell's shape and its k-points can split them, and can lower the point group too. Wavenumbers are harmonic unless they're called anharmonic, and are for each element's commonest isotope. Whether a mode shows in infrared absorption or Raman scattering isn't calculated. A light atom's force constants and own wavenumbers are with every other atom held, along its three principal axes, and aren't lines of a spectrum. Its quartiles are those of the wavenumbers among which its kinetic energy along that axis is shared once all atoms move. Inside the host's bands these are rough, since they rest mostly on the perfect crystal's force constants, and are no sharp lines. A small v is a vacancy.", "structure_in_r²SCAN": {"shape": "One Ta lies 0.40 Å from a 7-fold site of Hf, with 6 O at 1.96 to 2.20 Å and 1 C at 2.03 Å. One C lies between the sites, with 2 O at 1.49 to 1.51 Å, 1 Ta at 2.03 Å and 1 Hf at 2.29 Å. A 3-fold site of O is empty, 2.40 Å from the Ta and 1.18 Å from the C. Those two atoms are 2.03 Å apart.", "point_group": "C1", "atoms_Å": {"C#1": "0.000 0.000 0.000", "O#2": "-0.405 0.287 1.400", "O#3": "-1.348 -0.189 -0.655", "Ta#4": "-1.018 1.759 -0.110", "Hf#5": "1.751 -1.482 -0.035"}, "largest_force_left_eV/Å": 0.008}, "electrons_in_r²SCAN": {"net_spin_μB": 0, "least_gap_within_one_spin_at_the_k_point_eV": 2.95, "energies_of_other_net_spins_above_it_unrelaxed_eV": {"2 μB": 2.78}}, "top_of_the_host's_phonon_bands_in_r²SCAN": "784 cm⁻¹, from the force constants of a perfect cell of 144 sites. Those lack the long-range field of the longest longitudinal optical waves, which may lie higher, or in a gap. Without that field a gap among the optical bands can also close, and a mode in it then isn't listed.", "local_modes": [{"r²SCAN_wavenumber_cm⁻¹": 961, "degeneracy": 1, "lies": "23% above the host's phonon bands", "shares_of_its_kinetic_energy": {"C#1": 0.81, "O#2": 0.09, "O#3": 0.05}, "moves_for_a_longest_of_1": {"C#1": "-0.78 0.58 0.23", "O#2": "0.15 0.01 -0.25", "O#3": "0.21 0.05 0.04"}, "changes_of_bonds_with_those_moves": {"C#1–O#2": -0.81, "C#1–O#3": -0.74, "C#1–Ta#4": -0.91, "C#1–Hf#5": 0.99}, "isotopes_in_r²SCAN": [{"change": "¹³C in place of ¹²C at C#1", "wavenumber_cm⁻¹": 930, "shift_cm⁻¹": -30.2}], "by_method_cm⁻¹": {"r²SCAN": 961, "HSE06": 999, "PBEsol": 956, "RPBE": 948}, "methods'_range_as_%_of_their_mean": 5.3}], "light_atoms_in_r²SCAN": [{"atom": "C#1", "neighbours_Å": {"O#2": 1.486, "O#3": 1.511, "Ta#4": 2.035, "Hf#5": 2.294}, "principal_axes": [{"axis": "-0.72 0.67 0.15", "force_constant_eV/Å²": 35.7, "own_wavenumber_cm⁻¹": 899, "quartiles_cm⁻¹": [960, 960, 960]}, {"axis": "-0.45 -0.63 0.64", "force_constant_eV/Å²": 16.1, "own_wavenumber_cm⁻¹": 605, "quartiles_cm⁻¹": [350, 670, 760]}, {"axis": "0.52 0.40 0.75", "force_constant_eV/Å²": 12.8, "own_wavenumber_cm⁻¹": 539, "quartiles_cm⁻¹": [320, 570, 680]}]}], "bonds_by_method_Å": {"mean from C#1 to O#2 and O#3": {"r²SCAN": 1.498, "HSE06": 1.476, "PBEsol": 1.487, "RPBE": 1.505}}, "host_crystal": {"primitive_cell_Å": ["0.0000 5.0511 0.0000", "-0.0077 0.0000 5.0781", "5.2654 0.0000 -0.0080"], "supercell_matrices": {"96 sites": [[0, 0, 2], [1, 2, 0], [-2, 0, 1]]}}, "run_times": ["r²SCAN relaxation, force constants and local modes, in VASP, in the small cell (96 atoms): 4,652 s on 16 vCPUs (AMD EPYC).", "HSE06 relaxation and displacements, in VASP, in the small cell (96 atoms): 13,968 s on 32 vCPUs (AMD EPYC).", "PBEsol relaxation and displacements, in VASP, in the small cell (96 atoms): 711 s on 16 vCPUs (Intel Xeon).", "RPBE relaxation and displacements, in VASP, in the small cell (96 atoms): 939 s on 16 vCPUs (AMD EPYC).", "r²SCAN single point at another spin, in VASP, in the small cell (96 atoms): 384 s on 16 vCPUs (AMD EPYC)."]}